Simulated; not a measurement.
{"formula": "Ag9GaS6", "space_group": "P1", "property": "elastic stiffness", "method": {"name": "r²SCAN, from the stresses under small strains with the atoms relaxed, at 0 K", "program": "dft", "known_error": "In our tests of r²SCAN on semiconductors and insulators without moments, the bulk modulus was typically 6% from the measured one (167 crystals), and the shear modulus 4%, mostly too high (57). The strained cells have tetrahedra with Blöchl's correction."}, "notes": ["The remaining notes are on the crystal's structure and ground state.", "r²SCAN puts Cu's and Ag's filled d levels too high, so such a compound's gap is typically 0.6 to 1.1 eV too narrow, and can close."], "caution": "Some of these results are doubtful; see the notes after them.", "values": {"bulk_modulus_GPa": null, "shear_modulus_GPa": null, "young_modulus_GPa": null, "poisson_ratio": null, "elastically_stable": null, "elastic_constants_GPa": null, "density_g_per_cm3": 6.49}, "structure": {"cell": {"a": 7.569, "b": 7.614, "c": 7.651, "alpha": 89.96, "beta": 60.43, "gamma": 60.32}, "sites": [["Ag", "1a", 0, 0, 0], ["Ag", "1a", 0.0283, 0.1967, 0.6112], ["Ag", "1a", 0.2842, 0.7417, 0.5503], ["Ag", "1a", 0.3285, 0.9634, 0.1316], ["Ag", "1a", 0.4809, 0.5061, 0.0033], ["Ag", "1a", 0.5205, 0.9855, 0.5415], ["Ag", "1a", 0.6091, 0.344, 0.5738], ["Ag", "1a", 0.6783, 0.0521, 0.8531], ["Ag", "1a", 0.9305, 0.6208, 0.5372], ["Ga", "1a", 0.9487, 0.5071, 0.0472], ["S", "1a", 0.1801, 0.3894, 0.6857], ["S", "1a", 0.2066, 0.3651, 0.154], ["S", "1a", 0.4657, 0.7339, 0.7658], ["S", "1a", 0.6931, 0.3978, 0.1918], ["S", "1a", 0.7125, 0.8688, 0.1458], ["S", "1a", 0.9751, 0.9537, 0.4579]], "relaxed_in": "r²SCAN", "starting_structure": "a guess, made by putting other elements into another crystal's structure, and relaxing or resizing it with learned potentials"}, "ground_state": {"method": "r²SCAN", "program": "dft", "energy_above_hull_meV_per_atom": 0, "magnetic_order": "none"}, "notes_on_the_results": {"notes": ["A strain of about 1% moves atoms by up to 0.16 Å, too far for the stresses to be taken as linear in it, so there are no reliable elastic constants. The crystal is very soft along that motion, or unstable. Atoms of the site Ag8, counting that element's sites in the structure's order, move furthest, one of them roughly along [1−10], under the strain ε₁ = +1% (x along a and y in the plane of a and b).", "A linear fit to the stresses all the same gives, in GPa, C₁₁ = 78.7, C₁₂ = 57.5, C₁₃ = 51.2, C₂₂ = 88.9, C₂₃ = 51.3, C₃₃ = 82.3, C₄₄ = 8.5, C₅₅ = 10.7, C₆₆ = 13.3, C₁₄ = 0.0, C₁₅ = −1.0, C₁₆ = −0.9, C₂₄ = 1.3, C₂₅ = 2.2, C₂₆ = −7.0, C₃₄ = −0.2, C₃₅ = −2.3, C₃₆ = −0.4, C₄₅ = 3.4, C₄₆ = −1.4, C₅₆ = −1.5 (atoms relaxed under strains of about 1%, x along a and y in the plane of a and b). Hill's mean of those gives a bulk modulus of 62.9 GPa and a shear modulus of 11.5 GPa. These numbers may be far off, and don't count as results."]}, "run_times": {"this_property": ["r²SCAN relaxation in a fixed cell for the elastic constants, 12 runs (16 atoms, 8×8×8 k-mesh): from 97 s to 4.4 min (both of those: 7 steps) on 16 vCPUs, summing to 36 min."]}}